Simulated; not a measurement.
{"material": "P2₁/m TaSe₃(10-1) on Fm-3m SrF₂(111)", "family": "metals on semiconductors and insulators", "design": {"substrate": "SrF2", "film": "TaSe3", "fit": 1}, "method": "One abrupt interface between two stoichiometric slabs in vacuum, at 0 K, with the film strained to the substrate. Indices are on the axes of each space group's standard setting. Each crystal was relaxed beforehand in r²SCAN+rVV10 in VASP. The learned potential PET-MAD ranked its faces and endings, and with D3 chose the arrangement, and but for magnetic metals and some other magnets set the film's thinning and inner displacements and each slab's far face, which DFT holds as they are. r²SCAN+rVV10 in our DFT code (PAW, 480 eV, dipole correction) relaxed up to 6 Å on each side of the interface, and the same atoms of each slab alone, for up to three pairs of endings. The values are those of the pair with the highest work of separation less the cost of its two cuts, which is the potential's less what the bare slabs gain in DFT. Band edges are those of the unstrained bulk crystals in HSE06, plus any spin–orbit shift from r²SCAN in VASP, lined up by the atoms' potentials in each slab's middle, and followed to the interface along any field there.", "check_against_measurements": {"summary": "The barriers were compared with published measurements on 249 pairs, whatever face was measured and with a pair's two barriers related by its measured gap, and were 0.45 eV off for electrons and 0.53 for holes (root mean square), with the largest misses on wide gaps. Their differences between two substrates under one metal beat predicting none, though for electrons only narrowly without the gaps of over 5 eV, but those between two metals on one substrate didn't: they were 0.44 eV off against 0.38, though 70% of those measured at 0.2 eV or more had the right sign. The works were compared with those of 62 pairs, mostly from liquid drops on ceramics or glass and then raised by 28% (the median by which the solid metals' calculated surface energies exceed their liquids' measured surface tensions), and were 0.76 J/m² too high on average, most of all on nitrides, SiC and diamond, and their differences were worse than predicting none (1.04 against 0.54 J/m²). The dipole is unchecked. Where two metals' barriers were calculated to differ by 0.65 eV or more, the measured difference was typically a third of that, so a ranking of metals is the calculation's, and may not hold in real contacts. The 25 electron barriers that were calculated at 0.6 eV or less, with 1.5 eV or more for holes, were 0.5 eV too low on average. About a fifth of the library was added after this comparison: most of its magnets, ordered alloys and semimetals, every crystal of over 24 atoms, and those with Pr, Nd or a noble gas. Eleven electron barriers with those metals, seven of them Cr's, were then 0.77 eV off, or 0.43 without Cr on BN, which was 2.2 eV too low. Three more were stopped unfinished.", "properties": {"electron barrier": {"bar": "missed, with an error in a change of substrate of 0.63 eV, against a bar of 0.40 and 1.31 for predicting no change", "least_change_taken_as_resolved": "0.65 eV"}, "hole barrier": {"bar": "missed, with an error in a change of substrate of 0.80 eV, against a bar of 0.40 and 1.71 for predicting no change", "least_change_taken_as_resolved": "0.8 eV"}}, "failed": {"a barrier's change between two metals on one substrate": "an error of 0.44 eV, against a bar of 0.40 and 0.38 for predicting no change", "work of separation": "an error in a change of 1.04 J/m², against a bar of 0.45 and 0.54 for predicting no change"}}, "known_limit": "Against measurements of liquid metals on crystals with a gap, this method's works of separation did worse than predicting no change. They are those of ideal, clean faces, and can be many times the measured ones, above all on diamond, SiC and nitrides. Our DFT code often warns that a k-mesh, which is shifted off Γ, lacks the crystal's symmetry. For 107 bulk crystals with that warning, the HSE06 gaps were within 0.1 eV of VASP's. Its effect on the slabs is untested.", "warnings": ["Nothing tests how far the two crystals would react in time, or whether this interface could be grown. Other faces, endings or oxygen contents can give very different values."], "substrate": {"formula": "SrF2", "space_group": "Fm-3m", "lattice_lengths_A": [5.774, 5.774, 5.774], "face": "(111)", "cells_in_the_ending": 1, "outer_planes_before_relaxing": "F, Sr at 0.8 Å, F at 1.7 Å", "on_the_relaxed_bare_face": "each element's outermost atom lies at a depth of 0.0 Å for F and 0.8 Å for Sr", "hse06_gap_eV": 9.07, "r2scan_rvv10_gap_without_spin_orbit_coupling_eV": 7.5, "spin_orbit_coupling_included": true, "bare_ionisation_energy_eV": 9.41, "bare_electron_affinity_eV": 0.34}, "film": {"formula": "TaSe3", "space_group": "P2_1/m", "lattice_lengths_A": [9.876, 3.516, 10.539], "face": "(10-1)", "cells_in_the_ending": 1, "outer_planes_before_relaxing": "Se, Se at 0.4 Å, Se at 1.1 Å, Ta at 1.7 Å", "on_the_relaxed_bare_face": "each element's outermost atom lies at a depth of 0.0 Å for Se and 1.7 Å for Ta", "note": "The lattice lengths are the unstrained crystal's, and the bare levels the strained film's.", "bare_work_function_eV": 5.25}, "fit": "2 cells of TaSe₃(10-1) on 6 of SrF₂(111), with [010] along [1-21], in 86.6 Å² and 172 atoms; the film is strained by +0.6% and +0.3% in the plane and −0.3% along its normal", "values": {"electron_barrier_eV": 5.04, "hole_barrier_eV": 4.03, "work_of_separation_J_per_m2": 0.22, "shortest_distance_across_A": 3.13, "interface_dipole_eV": -0.13}, "standard_errors": {}, "definitions": {"electron_barrier_eV": "The substrate's conduction edge less the Fermi level.", "hole_barrier_eV": "The Fermi level less the substrate's valence edge.", "work_of_separation_J_per_m2": "The energy to part the interface into two relaxed slabs, with the film still strained.", "shortest_distance_across_A": "The shortest distance between an atom of the substrate and one of the film.", "interface_dipole_eV": "How far joining raises the film's levels against the substrate's, from where a common vacuum level puts them."}, "search": ["the learned potential PET-MAD, with D3's dispersion, relaxed 32 placings, and has a work of separation of 0.24 J/m² for this one", "SrF₂ ends, before relaxing and in one cell of its face, in F, Sr at 0.8 Å, F at 1.7 Å", "TaSe₃ ends, before relaxing and in one cell of its face, in Se, Se at 0.4 Å, Se at 1.1 Å, Ta at 1.7 Å"], "other_endings": [], "bonding": "shortest distance across 3.13 Å (Se–F, the film's atom first); contacts within 1.17 times their covalent radii and 0.7 Å of both atoms' shortest: Se–Sr 3.5 per nm² at 3.38–3.61 Å", "structure": {"cell_A": [[0.0, 7.072, 0.0], [-12.248, 0.0, 0.0], [0.0, 0.0, 50.4]], "symbols": "F Sr F F Sr F F Sr F F Sr F F Sr F F Sr F F Sr F F Sr F F Sr F F Sr F F Sr F F Sr F F Sr F F Sr F F Sr F F Sr F F Sr F F Sr F F Sr F F Sr F F Sr F F Sr F F Sr F F Sr F F Sr F F Sr F F Sr F F Sr F F Sr F F Sr F F Sr F F Sr F F Sr F F Sr F F Sr F F Sr F Se Se Se Ta Se Se Ta Se Se Ta Se Se Ta Se Se Se Se Se Se Ta Se Se Ta Se Se Ta Se Se Ta Se Se Se Se Se Se Ta Se Se Ta Se Se Ta Se Se Ta Se Se Se Se Se Se Ta Se Se Ta Se Se Ta Se Se Ta Se Se Se", "substrate_atoms": 108, "positions_from_the_learned_potential_A": [[-8.16, 0.0, 7.39], [-6.12, 1.18, 8.2], [-8.16, 2.36, 9.04], [-6.12, 1.18, 10.68], [-8.17, 2.36, 11.52], [-8.17, 7.07, 12.36], [-8.17, 2.36, 14.02], [-8.17, 7.07, 14.86], [-6.12, 1.18, 15.69], [-8.17, 7.07, 17.36], [-6.12, 1.18, 18.19], [-8.17, 2.36, 19.02], [-6.12, 1.18, 20.69], [-8.16, 2.36, 21.53], [-8.16, 7.07, 22.37], [-8.13, 2.37, 24.0], [-8.16, 7.07, 24.85], [-6.14, 1.17, 25.72], [-10.2, 3.54, 7.39], [-8.16, 4.71, 8.2], [-10.2, 5.89, 9.04], [-8.16, 4.72, 10.68], [-10.21, 5.89, 11.52], [-10.21, 3.54, 12.36], [-10.21, 5.89, 14.02], [-10.21, 3.54, 14.86], [-8.17, 4.71, 15.69], [-10.21, 3.54, 17.36], [-8.17, 4.71, 18.19], [-10.21, 5.89, 19.02], [-8.17, 4.71, 20.69], [-10.21, 5.9, 21.52], [-10.2, 3.53, 22.34], [-10.2, 5.89, 23.99], [-10.2, 3.54, 24.8], [-8.17, 4.71, 25.65], [-4.08, 0.0, 7.39], [-2.04, 1.18, 8.2], [-4.08, 2.36, 9.04], [-2.04, 1.18, 10.68], [-4.08, 2.36, 11.52], [-4.08, 7.07, 12.36], [-4.08, 2.36, 14.02], [-4.08, 7.07, 14.86], [-2.04, 1.18, 15.69], [-4.08, 7.07, 17.36], [-2.04, 1.18, 18.19], [-4.08, 2.36, 19.02], [-2.04, 1.18, 20.69], [-4.09, 2.35, 21.54], [-4.09, 7.07, 22.38], [-4.1, 2.34, 24.03], [-4.09, 7.06, 24.9], [-2.04, 1.18, 25.67], [-6.12, 3.54, 7.39], [-4.08, 4.71, 8.2], [-6.12, 5.89, 9.04], [-4.08, 4.72, 10.68], [-6.13, 5.89, 11.52], [-6.12, 3.54, 12.36], [-6.12, 5.89, 14.02], [-6.12, 3.54, 14.86], [-4.08, 4.71, 15.69], [-6.12, 3.54, 17.36], [-4.08, 4.71, 18.19], [-6.12, 5.89, 19.02], [-4.08, 4.71, 20.69], [-6.12, 5.89, 21.54], [-6.11, 3.54, 22.39], [-6.11, 5.89, 24.03], [-6.12, 3.52, 24.9], [-4.07, 4.7, 25.68], [-12.24, 0.0, 7.39], [-10.2, 1.18, 8.2], [-12.24, 2.36, 9.04], [-10.21, 1.18, 10.68], [-0.0, 2.36, 11.52], [0.0, 0.0, 12.36], [-12.25, 2.36, 14.02], [0.0, 0.0, 14.86], [-10.21, 1.18, 15.69], [0.0, 0.0, 17.36], [-10.21, 1.18, 18.19], [-12.25, 2.36, 19.02], [-10.21, 1.18, 20.69], [-0.01, 2.36, 21.52], [-0.01, 7.07, 22.35], [-0.02, 2.36, 23.99], [-0.01, 0.0, 24.82], [-10.19, 1.19, 25.53], [-2.04, 3.54, 7.39], [-12.25, 4.71, 8.2], [-2.04, 5.89, 9.04], [-12.25, 4.72, 10.68], [-2.04, 5.89, 11.52], [-2.04, 3.54, 12.36], [-2.04, 5.89, 14.02], [-2.04, 3.54, 14.86], [-0.0, 4.71, 15.69], [-2.04, 3.54, 17.36], [0.0, 4.71, 18.19], [-2.04, 5.89, 19.02], [0.0, 4.71, 20.69], [-2.05, 5.89, 21.53], [-2.05, 3.53, 22.37], [-2.07, 5.9, 24.0], [-2.06, 3.52, 24.85], [-0.03, 4.72, 25.59], [-0.75, 1.26, 43.01], [-3.26, 1.26, 42.57], [-5.85, 1.27, 41.85], [-1.7, 3.03, 41.32], [-11.23, 3.02, 40.91], [-8.54, 1.26, 40.84], [-6.71, 3.04, 40.1], [-3.89, 3.04, 39.7], [-1.21, 1.26, 39.4], [-10.66, 1.26, 39.0], [-8.83, 3.03, 38.25], [-6.12, 1.27, 38.21], [-3.42, 1.27, 37.78], [-11.53, 3.01, 37.26], [-1.88, 3.01, 36.53], [-4.36, 3.08, 36.09], [-7.43, 1.2, 34.87], [-9.92, 1.27, 34.42], [-0.26, 1.27, 33.71], [-8.37, 3.01, 33.18], [-5.67, 3.01, 32.74], [-2.97, 1.26, 32.71], [-1.14, 3.03, 31.96], [-10.58, 3.03, 31.58], [-7.89, 1.25, 31.26], [-5.09, 1.25, 30.84], [-3.25, 3.02, 30.11], [-0.56, 1.26, 30.07], [-10.09, 1.25, 29.67], [-5.95, 3.02, 29.08], [-8.56, 3.01, 28.4], [-11.08, 3.02, 28.02], [-0.75, 4.79, 43.01], [-3.26, 4.8, 42.57], [-5.85, 4.81, 41.85], [-1.7, 6.56, 41.32], [-11.23, 6.56, 40.91], [-8.54, 4.8, 40.84], [-6.71, 6.57, 40.1], [-3.89, 6.57, 39.7], [-1.21, 4.79, 39.4], [-10.66, 4.79, 39.0], [-8.83, 6.57, 38.25], [-6.12, 4.81, 38.21], [-3.42, 4.81, 37.78], [-11.53, 6.55, 37.26], [-1.88, 6.55, 36.53], [-4.36, 6.61, 36.09], [-7.43, 4.74, 34.87], [-9.92, 4.8, 34.42], [-0.26, 4.81, 33.71], [-8.37, 6.54, 33.18], [-5.67, 6.55, 32.74], [-2.97, 4.79, 32.71], [-1.14, 6.57, 31.97], [-10.57, 6.56, 31.58], [-7.89, 4.78, 31.26], [-5.09, 4.79, 30.84], [-3.25, 6.55, 30.12], [-0.56, 4.8, 30.07], [-10.09, 4.79, 29.66], [-5.93, 6.55, 29.07], [-8.53, 6.56, 28.4], [-11.06, 6.56, 28.02]], "relaxed_positions_A": [[-8.16, 0.0, 7.39], [-6.12, 1.18, 8.2], [-8.16, 2.36, 9.04], [-6.12, 1.18, 10.68], [-8.17, 2.36, 11.52], [-8.17, 7.07, 12.36], [-8.17, 2.36, 14.02], [-8.17, 7.07, 14.86], [-6.12, 1.18, 15.69], [-8.17, 7.07, 17.36], [-6.12, 1.18, 18.19], [-8.17, 2.36, 19.02], [-6.12, 1.18, 20.69], [-8.16, 2.36, 21.52], [-8.16, 7.07, 22.36], [-8.14, 2.37, 23.99], [-8.16, 7.08, 24.83], [-6.14, 1.18, 25.71], [-10.2, 3.54, 7.39], [-8.16, 4.71, 8.2], [-10.2, 5.89, 9.04], [-8.16, 4.72, 10.68], [-10.21, 5.89, 11.52], [-10.21, 3.54, 12.36], [-10.21, 5.89, 14.02], [-10.21, 3.54, 14.86], [-8.17, 4.71, 15.69], [-10.21, 3.54, 17.36], [-8.17, 4.71, 18.19], [-10.21, 5.89, 19.02], [-8.17, 4.71, 20.69], [-10.2, 5.9, 21.51], [-10.2, 3.54, 22.34], [-10.2, 5.9, 23.98], [-10.2, 3.55, 24.79], [-8.16, 4.72, 25.64], [-4.08, 0.0, 7.39], [-2.04, 1.18, 8.2], [-4.08, 2.36, 9.04], [-2.04, 1.18, 10.68], [-4.08, 2.36, 11.52], [-4.08, 7.07, 12.36], [-4.08, 2.36, 14.02], [-4.08, 7.07, 14.86], [-2.04, 1.18, 15.69], [-4.08, 7.07, 17.36], [-2.04, 1.18, 18.19], [-4.08, 2.36, 19.02], [-2.04, 1.18, 20.69], [-4.08, 2.35, 21.54], [-4.09, 7.08, 22.39], [-4.09, 2.35, 24.02], [-4.09, 7.07, 24.89], [-2.03, 1.18, 25.66], [-6.12, 3.54, 7.39], [-4.08, 4.71, 8.2], [-6.12, 5.89, 9.04], [-4.08, 4.72, 10.68], [-6.13, 5.89, 11.52], [-6.12, 3.54, 12.36], [-6.12, 5.89, 14.02], [-6.12, 3.54, 14.86], [-4.08, 4.71, 15.69], [-6.12, 3.54, 17.36], [-4.08, 4.71, 18.19], [-6.12, 5.89, 19.02], [-4.08, 4.71, 20.69], [-6.12, 5.89, 21.53], [-6.12, 3.54, 22.38], [-6.11, 5.9, 24.02], [-6.11, 3.54, 24.87], [-4.08, 4.72, 25.68], [-12.24, 0.0, 7.39], [-10.2, 1.18, 8.2], [-12.24, 2.36, 9.04], [-10.21, 1.18, 10.68], [-0.0, 2.36, 11.52], [0.0, 0.0, 12.36], [-12.25, 2.36, 14.02], [0.0, 0.0, 14.86], [-10.21, 1.18, 15.69], [0.0, 0.0, 17.36], [-10.21, 1.18, 18.19], [-12.25, 2.36, 19.02], [-10.21, 1.18, 20.69], [-0.01, 2.36, 21.52], [-0.01, 7.07, 22.35], [-0.01, 2.37, 23.99], [-0.01, 0.01, 24.8], [-10.19, 1.19, 25.54], [-2.04, 3.54, 7.39], [-12.25, 4.71, 8.2], [-2.04, 5.89, 9.04], [-12.25, 4.72, 10.68], [-2.04, 5.89, 11.52], [-2.04, 3.54, 12.36], [-2.04, 5.89, 14.02], [-2.04, 3.54, 14.86], [0.0, 4.71, 15.69], [-2.04, 3.54, 17.36], [0.0, 4.71, 18.19], [-2.04, 5.89, 19.02], [0.0, 4.71, 20.69], [-2.05, 5.89, 21.53], [-2.05, 3.54, 22.37], [-2.06, 5.9, 24.0], [-2.05, 3.54, 24.86], [-0.01, 4.73, 25.6], [-0.74, 1.25, 42.99], [-3.25, 1.25, 42.55], [-5.85, 1.26, 41.83], [-1.7, 3.01, 41.3], [-11.23, 3.01, 40.89], [-8.53, 1.25, 40.82], [-6.7, 3.02, 40.08], [-3.89, 3.03, 39.69], [-1.21, 1.25, 39.38], [-10.66, 1.24, 38.98], [-8.83, 3.02, 38.23], [-6.12, 1.26, 38.19], [-3.42, 1.26, 37.76], [-11.53, 3.0, 37.24], [-1.88, 3.0, 36.52], [-4.36, 3.06, 36.07], [-7.43, 1.19, 34.85], [-9.92, 1.26, 34.41], [-0.26, 1.26, 33.69], [-8.37, 3.0, 33.17], [-5.67, 3.0, 32.75], [-2.97, 1.24, 32.69], [-1.14, 3.02, 31.93], [-10.58, 3.01, 31.54], [-7.89, 1.23, 31.24], [-5.09, 1.23, 30.84], [-3.27, 3.01, 30.1], [-0.57, 1.24, 30.02], [-10.09, 1.24, 29.62], [-5.95, 3.0, 29.07], [-8.54, 3.0, 28.38], [-11.11, 3.0, 28.0], [-0.74, 4.78, 42.99], [-3.25, 4.79, 42.55], [-5.85, 4.8, 41.83], [-1.7, 6.55, 41.3], [-11.23, 6.55, 40.89], [-8.53, 4.79, 40.82], [-6.7, 6.56, 40.08], [-3.89, 6.56, 39.69], [-1.21, 4.78, 39.38], [-10.66, 4.78, 38.98], [-8.83, 6.55, 38.23], [-6.12, 4.8, 38.19], [-3.42, 4.79, 37.76], [-11.53, 6.54, 37.24], [-1.88, 6.54, 36.52], [-4.36, 6.6, 36.07], [-7.43, 4.73, 34.85], [-9.92, 4.79, 34.41], [-0.26, 4.8, 33.69], [-8.37, 6.53, 33.17], [-5.67, 6.53, 32.75], [-2.97, 4.78, 32.69], [-1.14, 6.55, 31.94], [-10.58, 6.54, 31.54], [-7.89, 4.77, 31.24], [-5.09, 4.77, 30.85], [-3.27, 6.54, 30.1], [-0.57, 4.78, 30.02], [-10.1, 4.77, 29.61], [-5.94, 6.54, 29.07], [-8.52, 6.55, 28.39], [-11.08, 6.54, 27.99]], "largest_force_eV_per_A": 0.036}, "run_times": ["structure search with the learned potential PET-MAD and D3 (172 atoms): 255 s on 16 vCPUs (AMD EPYC).", "r²SCAN+rVV10 potentials and edges of a bulk crystal in our DFT code (3 atoms): 8 s on 16 vCPUs (Intel Xeon).", "HSE06 band edges of a bulk crystal in our DFT code (3 atoms): 9 s on 16 vCPUs (Intel Xeon).", "r²SCAN+rVV10 relaxation of a slab in our DFT code, 3 runs (64 to 172 atoms): 73 to 303 s each on 16 vCPUs (Intel Xeon).", "r²SCAN+rVV10 single point of a slab in our DFT code (172 atoms): 493 s on 60 vCPUs (AMD EPYC).", "r²SCAN+rVV10 single point of a slab in our DFT code, 2 runs (64 to 108 atoms): 112 to 159 s each on 16 vCPUs (AMD EPYC, Intel Xeon)."]}